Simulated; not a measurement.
{"formula": "VMn4Co10Ge5", "space_group": "R-3m", "property": "magnetocrystalline anisotropy and orbital moments", "method": {"name": "r²SCAN with spin–orbit coupling, in the projected form, by second variation, summed by tetrahedra", "program": "dft", "known_error": "On 20 ferromagnetic metals in our tests, given their measured structures and orders, it had the measured easy direction for 16 and the anisotropy constant within a factor of two for 10, but another order can reverse its sign. r²SCAN has no unique form for spins that can tilt. On 60 random magnets with small cells, in the DFT code but with smearing, older PAW data and coarser k-meshes, the spin–orbit part in its multicollinear form, which we trust less, differed from the projected form's by a median of 21%, and had the other sign for 6. In the projected form, second variation came within 10% of self-consistent runs for 56 of the 58 of those that had both."}, "notes": ["The anisotropy is for 0 K, and includes the dipolar energy. We haven't tested the orbital moments against measurements.", "An element's sites are numbered as they come in the structure.", "The remaining notes are on the crystal's structure and ground state.", "r²SCAN can give a metal moments that are too large, or that the real one lacks, and can choose the wrong order."], "structure": {"cell": {"a": 4.031, "c": 49.3}, "sites": [["V", "3a", 0, 0, 0], ["Mn", "6c", 0, 0, 0.1999], ["Mn", "6c", 0, 0, 0.4002], ["Co", "6c", 0, 0, 0.0491], ["Co", "6c", 0, 0, 0.15], ["Co", "6c", 0, 0, 0.2501], ["Co", "6c", 0, 0, 0.3492], ["Co", "6c", 0, 0, 0.4499], ["Ge", "3b", 0, 0, 0.5], ["Ge", "6c", 0, 0, 0.1004], ["Ge", "6c", 0, 0, 0.2993]], "relaxed_in": "r²SCAN", "starting_structure": "a guess, made by putting other elements into another crystal's structure, and relaxing or resizing it with learned potentials"}, "values": {"anisotropy_constant_MJ_per_m3": -0.084, "anisotropy_energy_meV_per_magnetic_atom": -0.0086, "easy_plane_at_right_angles_to": "c", "direction_is_clear_of_the_k_point_error": true, "field_that_turns_it_out_of_the_plane_T": 0.18, "spin_magnetisation_T": 1.16, "orbital_moments_μB": {"spins along c": {"V": 0.009, "Mn1": 0.016, "Mn2": 0.017, "Co1": 0.028, "Co2": 0.024, "Co3": 0.027, "Co4": 0.024, "Co5": 0.024}, "spins along a": {"V": 0.008, "Mn1": 0.017, "Mn2": 0.016, "Co1": 0.024, "Co2": 0.024, "Co3": 0.03, "Co4": 0.024, "Co5": 0.024}}}, "ground_state": {"method": "r²SCAN", "program": "dft", "energy_above_hull_meV_per_atom": 0, "magnetic_order": "ferromagnetic"}, "notes_on_the_results": {"notes": ["Spin–orbit coupling is added to the collinear state by second variation. In r²SCAN the spin moments within atomic spheres are V 0.11, Mn1 3.21, Mn2 3.28, Co1 1.09, Co2 1.06, Co3 1.17, Co4 1.09, Co5 1.05, Ge1 −0.04, Ge2 −0.04 μB. The magnetic atoms are taken to be those of Mn1, Mn2, Co1, Co2, Co3, Co4 and Co5.", "The spins lie in the plane at right angles to c. Along c they cost 0.0086 meV per magnetic atom more, so K = −0.084 MJ/m³, to within about 0.001 from the k-points and how they are summed.", "In meV per magnetic atom, the energy along a less that along c is made of −0.0053 from spin–orbit coupling in second variation with smearing, +0.0001 from removing the smearing and −0.0034 from the dipolar fields between the atoms (without a sample's shape). Half the change in each element's spin–orbit energy is V +0.0016, Mn −0.0006, Co −0.0049, Ge −0.0013. That splits what two elements cause together equally between them, and would add up to the first part if second order were exact.", "Orbital moments are means over a site's atoms, projected on orthogonalised (Löwdin) atomic orbitals, in second variation, and positive where parallel to the atom's spin.", "As a magnet it has no easy axis, and so no magnetic hardness.", "The dipolar part is summed over the spin density of the run without spin–orbit coupling. It leaves out each atom's field on itself, taking an atom to be all the points that lie nearest to it.", "In its projected form, r²SCAN sees the spin density only along the direction that is being tested, so a tilt of the spins away from that direction has no exchange field.", "The finest k-mesh has 1,568 points. The directions' energies are summed on it by tetrahedra, which have no smearing but converge more slowly with the k-mesh. The density, the spin and orbital moments and the elements' shares have a Gaussian smearing of 0.1 eV. The PAW data and the cutoff, of 561 eV, are the defaults of the DFT code."]}, "run_times": {"this_property": ["r²SCAN single point (20 atoms, 196 k-points, spin-polarised): 39 s on 8 vCPUs (Intel Xeon).", "NumPy and SciPy, dipolar sum over the spin density: 12 s on 8 vCPUs (Intel Xeon).", "r²SCAN single point with force-theorem magnetic anisotropy, continued from the converged state, 2 runs (20 atoms, 196 k-points, spin-polarised): 2.0 min and 6.3 min (1,568-point k-mesh for the non-self-consistent bands) on 8 vCPUs (Intel Xeon).", "Together these used 73 vCPU-minutes."]}}